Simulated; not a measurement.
{"material": "F-43m BN(110) on Cmcm Gd₃NbO₇(010)", "family": "junctions of semiconductors and insulators", "design": {"substrate": "Gd3NbO7", "film": "BN F-43m", "fit": 1}, "method": "One abrupt interface between two stoichiometric slabs in vacuum, at 0 K, with the film strained to the substrate. Indices are on the axes of each space group's standard setting. Each crystal was relaxed beforehand in r²SCAN+rVV10 in VASP. The learned potential PET-MAD ranked its faces and endings, and with D3 chose the arrangement, and but for magnetic metals and some other magnets set the film's thinning and inner displacements and each slab's far face, which DFT holds as they are. r²SCAN+rVV10 in our DFT code (PAW, 480 eV, dipole correction) relaxed up to 6 Å on each side of the interface, and the same atoms of each slab alone, for up to three pairs of endings. The values are those of the pair with the highest work of separation less the cost of its two cuts, which is the potential's less what the bare slabs gain in DFT. Band edges are those of the unstrained bulk crystals in HSE06, plus any spin–orbit shift from r²SCAN in VASP, lined up by the atoms' potentials in each slab's middle, and followed to the interface along any field there.", "check_against_measurements": {"summary": "The valence offsets were compared with published measurements on 103 pairs, whatever face was measured, and the conduction offsets on 40, many of them derived from measured gaps. They were 0.91 and 0.93 eV off (root mean square). Half of the valence offsets were within 0.38 eV, but 19 missed by over 1 eV, and the worst by 3.9 eV. Sorted afterwards, those with a face that is said to be made neutral by a partly filled plane, or with a warning of a field, did no better than predicting no change, and those with a gap of over 6 eV were about 1.2 eV off. The work and the dipole are unchecked. About a fifth of the library was added after this comparison: most of its magnets, ordered alloys and semimetals, every crystal of over 24 atoms, and those with Pr, Nd or a noble gas.", "properties": {"valence offset": {"bar": "missed, with a mean error in a change of 0.92 eV, against a bar of 0.35 and 1.76 for predicting no change", "least_change_taken_as_resolved": "0.95 eV"}, "conduction offset": {"bar": "missed, with a mean error in a change of 0.70 eV, against a bar of 0.35 and 1.42 for predicting no change", "least_change_taken_as_resolved": "0.95 eV"}}}, "known_limit": "Where our DFT code holds a lanthanide's 4f shell in the core, it uses pslibrary's PAW files with an added f projector. That projector was set by agreement with VASP, so a repeat in VASP isn't wholly independent. Our DFT code often warns that a k-mesh, which is shifted off Γ, lacks the crystal's symmetry. For 107 bulk crystals with that warning, the HSE06 gaps were within 0.1 eV of VASP's. Its effect on the slabs is untested.", "warnings": ["The 4f electrons of Gd are held in the core, as for a trivalent atom, by pslibrary's PAW files with an added f projector that was set by agreement with VASP.", "Nothing tests how far the two crystals would react in time, or whether this interface could be grown. Other faces, endings or oxygen contents can give very different values."], "caution": "Some of these results are doubtful; see the notes after them.", "substrate": {"formula": "Gd3NbO7", "space_group": "Cmcm", "lattice_lengths_A": [7.429, 10.543, 7.512], "face": "(010)", "cells_in_the_ending": 1, "outer_planes_before_relaxing": "O, Gd₂ at 1.4 Å, O₅ at 2.5 Å (the cut goes through a plane of O₆, and leaves it partly filled, with O)", "on_the_relaxed_bare_face": "each element's outermost atom lies at a depth of 0.0 Å for O, 1.3 Å for Gd and 3.6 Å for Nb", "hse06_gap_eV": 4.26, "r2scan_rvv10_gap_without_spin_orbit_coupling_eV": 3.24, "spin_orbit_coupling_included": true, "bare_ionisation_energy_eV": 6.92, "bare_electron_affinity_eV": 2.66}, "film": {"formula": "BN", "space_group": "F-43m", "lattice_lengths_A": [3.611, 3.611, 3.611], "face": "(110)", "cells_in_the_ending": 1, "outer_planes_before_relaxing": "BN, BN at 1.3 Å, BN at 2.6 Å", "on_the_relaxed_bare_face": "each element's outermost atom lies at a depth of 0.0 Å for N and 0.2 Å for B", "note": "The lattice lengths are the unstrained crystal's, and the bare levels the strained film's.", "hse06_gap_eV": 5.79, "r2scan_rvv10_gap_without_spin_orbit_coupling_eV": 4.96, "spin_orbit_coupling_included": false, "bare_ionisation_energy_eV": 7.97, "bare_electron_affinity_eV": 2.17}, "fit": "6 cells of BN(110) on 1 of Gd₃NbO₇(010), with [001] along [100], in 55.8 Å² and 220 atoms; the film is strained by +2.9% and −1.9% in the plane and −0.4% along its normal", "values": {"valence_offset_eV": -0.5, "conduction_offset_eV": 1.03, "work_of_separation_J_per_m2": 1.37, "shortest_distance_across_A": 1.4, "interface_dipole_eV": 0.55, "alignment": "straddling (type I), with the lower conduction edge in Gd₃NbO₇ and the higher valence edge in Gd₃NbO₇"}, "standard_errors": {}, "definitions": {"valence_offset_eV": "The film's valence edge less the substrate's.", "conduction_offset_eV": "The film's conduction edge less the substrate's.", "work_of_separation_J_per_m2": "The energy to part the interface into two relaxed slabs, with the film still strained.", "shortest_distance_across_A": "The shortest distance between an atom of the substrate and one of the film.", "interface_dipole_eV": "How far joining raises the film's levels against the substrate's, from where a common vacuum level puts them."}, "search": ["the learned potential PET-MAD, with D3's dispersion, relaxed 32 placings, and has a work of separation of 1.43 J/m² for this one", "Gd₃NbO₇ ends, before relaxing and in one cell of its face, in O, Gd₂ at 1.4 Å, O₅ at 2.5 Å (the cut goes through a plane of O₆, and leaves it partly filled, with O)", "BN ends, before relaxing and in one cell of its face, in BN, BN at 1.3 Å, BN at 2.6 Å", "the potential has no spin, and was given Y in place of Gd"], "other_endings": [], "bonding": "shortest distance across 1.40 Å (B–O, the film's atom first); contacts within 1.17 times their covalent radii and 0.7 Å of both atoms' shortest: B–O 1.8 per nm² at 1.40 Å, N–Gd 7.2 per nm² at 2.75–2.88 Å, B–Gd 1.8 per nm² at 2.96 Å", "structure": {"cell_A": [[7.429, 0.0, 0.0], [0.0, 7.512, 0.0], [0.0, 0.0, 50.4]], "symbols": "O Gd Gd O O O O O O Gd Gd Nb Nb O O O O O O O Gd Gd Gd Gd O O O O O O O Gd Gd Nb Nb O O O O O O O Gd Gd Gd Gd O O O O O O O Gd Gd Nb Nb O O O O O O O Gd Gd Gd Gd O O O O O O O Gd Gd Nb Nb O O O O O O Gd Gd O B N B N B N B N B N B N B N B N B N B N B N B N B N B N B N B N B N B N B N B N B N B N B N B N B N B N B N B N B N B N B N B N B N B N B N B N B N B N B N B N B N B N B N B N B N B N B N B N B N B N B N B N B N B N B N B N B N B N B N B N B N B N B N B N B N B N", "substrate_atoms": 88, "positions_from_the_learned_potential_A": [[7.34, 5.63, 6.93], [5.76, 5.65, 8.25], [1.55, 5.61, 8.19], [3.64, 5.62, 8.95], [5.79, 0.14, 9.28], [5.8, 3.64, 9.24], [1.54, 0.11, 9.18], [1.53, 3.6, 9.2], [7.4, 5.63, 9.83], [3.73, 3.89, 10.5], [3.46, 7.41, 10.46], [7.41, 3.69, 10.37], [7.36, 0.06, 10.38], [7.43, 1.88, 11.14], [1.55, 7.33, 11.74], [1.43, 4.0, 11.77], [6.2, 7.24, 11.89], [5.97, 3.97, 11.8], [3.72, 1.88, 11.55], [3.73, 5.66, 11.81], [1.72, 1.89, 12.85], [5.71, 1.87, 12.85], [1.94, 5.66, 13.2], [5.48, 5.61, 13.23], [0.0, 1.88, 14.22], [0.0, 5.63, 14.29], [2.26, 0.24, 14.35], [2.26, 3.52, 14.35], [5.17, 0.24, 14.35], [5.17, 3.52, 14.35], [3.71, 5.63, 14.96], [0.0, 3.76, 15.66], [0.0, 0.0, 15.66], [3.71, 3.76, 15.66], [3.71, 0.0, 15.66], [3.71, 1.88, 16.35], [5.17, 7.27, 16.96], [5.17, 3.99, 16.96], [2.26, 7.27, 16.96], [2.26, 3.99, 16.96], [0.0, 1.88, 17.02], [0.0, 5.63, 17.09], [5.44, 1.88, 18.1], [1.99, 1.88, 18.1], [5.7, 5.63, 18.48], [1.72, 5.63, 18.48], [3.71, 1.88, 19.49], [3.71, 5.63, 19.56], [5.97, 0.24, 19.62], [5.97, 3.52, 19.62], [1.46, 0.24, 19.62], [1.46, 3.52, 19.62], [0.0, 5.63, 20.23], [3.71, 3.76, 20.93], [3.71, 0.0, 20.93], [0.0, 3.76, 20.93], [0.0, 0.0, 20.93], [0.0, 1.88, 21.62], [1.46, 7.27, 22.23], [1.46, 3.99, 22.23], [5.97, 7.27, 22.23], [5.97, 3.99, 22.23], [3.71, 1.88, 22.29], [3.71, 5.63, 22.36], [1.77, 1.88, 23.35], [5.65, 1.88, 23.38], [2.01, 5.64, 23.75], [5.43, 5.63, 23.73], [0.03, 1.88, 24.75], [0.01, 5.64, 25.01], [2.48, 0.26, 24.71], [2.49, 3.5, 24.7], [5.25, 0.21, 24.84], [5.25, 3.55, 24.83], [3.72, 5.64, 25.49], [7.16, 3.65, 26.08], [7.16, 0.11, 26.08], [3.63, 3.81, 26.24], [3.63, 7.46, 26.24], [3.66, 1.88, 26.81], [5.24, 7.39, 27.39], [5.24, 3.89, 27.38], [2.05, 7.39, 27.32], [2.04, 3.88, 27.3], [7.3, 1.88, 27.55], [5.32, 1.88, 28.47], [1.89, 1.88, 28.32], [3.6, 1.92, 29.62], [6.44, 6.93, 43.26], [5.76, 0.67, 43.47], [4.77, 0.67, 42.28], [3.87, 6.93, 42.26], [2.91, 6.93, 40.94], [5.7, 0.67, 40.95], [4.77, 0.67, 39.69], [3.84, 6.93, 39.69], [6.63, 6.93, 38.42], [5.7, 0.67, 38.42], [4.77, 0.67, 37.15], [3.84, 6.93, 37.15], [2.92, 6.93, 35.88], [5.7, 0.67, 35.88], [4.77, 0.67, 34.6], [3.84, 6.93, 34.6], [2.91, 6.93, 33.36], [5.7, 0.67, 33.34], [4.76, 0.68, 32.03], [3.86, 6.94, 32.0], [2.68, 6.94, 31.02], [5.83, 0.68, 30.78], [2.73, 6.93, 43.26], [2.05, 0.67, 43.47], [1.05, 0.67, 42.28], [0.15, 6.93, 42.26], [6.63, 6.93, 40.94], [1.99, 0.67, 40.95], [1.06, 0.67, 39.69], [0.13, 6.93, 39.69], [2.92, 6.93, 38.42], [1.99, 0.67, 38.42], [1.06, 0.67, 37.15], [0.13, 6.93, 37.15], [6.63, 6.93, 35.88], [1.99, 0.67, 35.88], [1.06, 0.67, 34.6], [0.13, 6.93, 34.6], [6.62, 6.92, 33.36], [1.99, 0.67, 33.35], [1.07, 0.67, 32.04], [0.15, 6.93, 32.05], [6.47, 6.92, 31.04], [1.98, 0.67, 30.82], [6.44, 1.92, 43.26], [5.76, 3.17, 43.47], [4.77, 3.17, 42.28], [3.87, 1.92, 42.26], [2.91, 1.92, 40.94], [5.7, 3.17, 40.95], [4.77, 3.17, 39.69], [3.84, 1.92, 39.69], [6.63, 1.92, 38.42], [5.7, 3.17, 38.42], [4.77, 3.17, 37.15], [3.84, 1.92, 37.15], [2.92, 1.92, 35.88], [5.7, 3.17, 35.88], [4.77, 3.17, 34.6], [3.84, 1.92, 34.6], [2.93, 1.92, 33.34], [5.7, 3.18, 33.34], [4.76, 3.16, 32.03], [3.87, 1.92, 32.07], [2.87, 1.92, 30.81], [5.82, 3.16, 30.79], [2.73, 1.92, 43.26], [2.05, 3.17, 43.47], [1.05, 3.17, 42.28], [0.15, 1.92, 42.26], [6.63, 1.92, 40.94], [1.99, 3.17, 40.95], [1.06, 3.17, 39.69], [0.13, 1.92, 39.69], [2.92, 1.92, 38.42], [1.99, 3.17, 38.42], [1.06, 3.17, 37.15], [0.13, 1.92, 37.15], [6.63, 1.92, 35.88], [1.99, 3.17, 35.88], [1.06, 3.17, 34.6], [0.13, 1.92, 34.6], [6.63, 1.92, 33.38], [1.99, 3.17, 33.35], [1.07, 3.17, 32.04], [0.17, 1.92, 32.08], [6.5, 1.92, 31.11], [1.98, 3.17, 30.83], [6.44, 4.42, 43.26], [5.76, 5.68, 43.47], [4.77, 5.68, 42.28], [3.87, 4.42, 42.26], [2.91, 4.42, 40.94], [5.7, 5.68, 40.95], [4.77, 5.68, 39.69], [3.84, 4.42, 39.69], [6.63, 4.42, 38.42], [5.7, 5.68, 38.42], [4.77, 5.68, 37.15], [3.84, 4.42, 37.15], [2.92, 4.42, 35.88], [5.7, 5.68, 35.88], [4.77, 5.68, 34.6], [3.84, 4.42, 34.6], [2.91, 4.42, 33.36], [5.69, 5.68, 33.34], [4.76, 5.68, 32.0], [3.86, 4.42, 32.0], [2.68, 4.42, 31.02], [5.79, 5.68, 30.81], [2.73, 4.42, 43.26], [2.05, 5.68, 43.47], [1.05, 5.68, 42.28], [0.15, 4.42, 42.26], [6.63, 4.42, 40.94], [1.99, 5.68, 40.95], [1.06, 5.68, 39.69], [0.13, 4.42, 39.69], [2.92, 4.42, 38.42], [1.99, 5.68, 38.42], [1.06, 5.68, 37.15], [0.13, 4.42, 37.15], [6.63, 4.42, 35.88], [1.99, 5.68, 35.88], [1.06, 5.68, 34.6], [0.13, 4.42, 34.6], [6.62, 4.43, 33.36], [1.99, 5.68, 33.34], [1.05, 5.67, 32.03], [0.15, 4.42, 32.06], [6.47, 4.43, 31.05], [2.02, 5.68, 30.82]], "relaxed_positions_A": [[7.34, 5.63, 6.93], [5.76, 5.65, 8.25], [1.55, 5.61, 8.19], [3.64, 5.62, 8.95], [5.79, 0.14, 9.28], [5.8, 3.64, 9.24], [1.54, 0.11, 9.18], [1.53, 3.6, 9.2], [7.4, 5.63, 9.83], [3.73, 3.89, 10.5], [3.46, 7.41, 10.46], [7.41, 3.69, 10.37], [7.36, 0.06, 10.38], [7.43, 1.88, 11.14], [1.55, 7.33, 11.74], [1.43, 4.0, 11.77], [6.2, 7.24, 11.89], [5.97, 3.97, 11.8], [3.72, 1.88, 11.55], [3.73, 5.66, 11.81], [1.72, 1.89, 12.85], [5.71, 1.87, 12.85], [1.94, 5.66, 13.2], [5.48, 5.61, 13.23], [0.0, 1.88, 14.22], [0.0, 5.63, 14.29], [2.26, 0.24, 14.35], [2.26, 3.52, 14.35], [5.17, 0.24, 14.35], [5.17, 3.52, 14.35], [3.71, 5.63, 14.96], [0.0, 3.76, 15.66], [0.0, 0.0, 15.66], [3.71, 3.76, 15.66], [3.71, 0.0, 15.66], [3.71, 1.88, 16.35], [5.17, 7.27, 16.96], [5.17, 3.99, 16.96], [2.26, 7.27, 16.96], [2.26, 3.99, 16.96], [0.0, 1.88, 17.02], [0.0, 5.63, 17.09], [5.44, 1.88, 18.1], [1.99, 1.88, 18.1], [5.7, 5.63, 18.48], [1.72, 5.63, 18.48], [3.71, 1.88, 19.49], [3.71, 5.63, 19.56], [5.97, 0.24, 19.62], [5.97, 3.52, 19.62], [1.46, 0.24, 19.62], [1.46, 3.52, 19.62], [0.0, 5.63, 20.23], [3.71, 3.76, 20.93], [3.71, 0.0, 20.93], [0.0, 3.76, 20.93], [0.0, 0.0, 20.93], [0.0, 1.88, 21.62], [1.46, 7.27, 22.23], [1.46, 3.99, 22.23], [5.97, 7.27, 22.23], [5.97, 3.99, 22.23], [3.71, 1.88, 22.29], [3.71, 5.63, 22.36], [1.76, 1.88, 23.35], [5.66, 1.88, 23.38], [2.01, 5.63, 23.78], [5.43, 5.63, 23.77], [0.02, 1.88, 24.81], [0.01, 5.64, 25.03], [2.44, 0.26, 24.77], [2.44, 3.5, 24.77], [5.22, 0.22, 24.88], [5.22, 3.54, 24.88], [3.72, 5.63, 25.55], [7.23, 3.65, 26.14], [7.22, 0.1, 26.14], [3.66, 3.79, 26.27], [3.66, 7.47, 26.28], [3.69, 1.88, 26.9], [5.27, 7.39, 27.44], [5.27, 3.88, 27.44], [2.08, 7.38, 27.37], [2.08, 3.89, 27.37], [7.34, 1.88, 27.61], [5.36, 1.88, 28.56], [1.93, 1.88, 28.43], [3.64, 1.91, 29.78], [6.5, 6.92, 43.44], [5.82, 0.66, 43.66], [4.82, 0.66, 42.46], [3.93, 6.92, 42.45], [2.97, 6.92, 41.12], [5.76, 0.66, 41.14], [4.83, 0.66, 39.88], [3.9, 6.92, 39.88], [6.69, 6.92, 38.6], [5.76, 0.66, 38.6], [4.83, 0.66, 37.33], [3.9, 6.92, 37.33], [2.97, 6.92, 36.06], [5.76, 0.66, 36.06], [4.83, 0.66, 34.79], [3.9, 6.92, 34.79], [2.96, 6.92, 33.53], [5.75, 0.66, 33.52], [4.8, 0.67, 32.2], [3.91, 6.93, 32.18], [2.74, 6.93, 31.18], [5.87, 0.67, 30.97], [2.78, 6.92, 43.44], [2.11, 0.66, 43.66], [1.11, 0.66, 42.46], [0.21, 6.92, 42.45], [6.68, 6.92, 41.12], [2.04, 0.66, 41.14], [1.11, 0.66, 39.88], [0.19, 6.92, 39.88], [2.97, 6.92, 38.6], [2.04, 0.66, 38.6], [1.11, 0.66, 37.33], [0.19, 6.92, 37.33], [6.69, 6.92, 36.06], [2.04, 0.66, 36.06], [1.11, 0.66, 34.79], [0.19, 6.92, 34.79], [6.67, 6.92, 33.54], [2.04, 0.66, 33.53], [1.12, 0.65, 32.21], [0.2, 6.92, 32.24], [6.53, 6.91, 31.22], [2.03, 0.65, 31.0], [6.5, 1.91, 43.44], [5.82, 3.16, 43.66], [4.82, 3.16, 42.46], [3.93, 1.91, 42.45], [2.97, 1.91, 41.12], [5.76, 3.16, 41.14], [4.83, 3.16, 39.88], [3.9, 1.91, 39.88], [6.69, 1.91, 38.6], [5.76, 3.16, 38.6], [4.83, 3.16, 37.33], [3.9, 1.91, 37.33], [2.97, 1.91, 36.06], [5.76, 3.16, 36.06], [4.83, 3.16, 34.79], [3.9, 1.91, 34.79], [2.98, 1.91, 33.52], [5.75, 3.17, 33.52], [4.8, 3.15, 32.2], [3.91, 1.91, 32.24], [2.92, 1.91, 30.98], [5.87, 3.15, 30.97], [2.78, 1.91, 43.44], [2.11, 3.16, 43.66], [1.11, 3.16, 42.46], [0.21, 1.91, 42.45], [6.68, 1.91, 41.12], [2.04, 3.16, 41.14], [1.11, 3.16, 39.88], [0.19, 1.91, 39.88], [2.97, 1.91, 38.6], [2.04, 3.16, 38.6], [1.11, 3.16, 37.33], [0.19, 1.91, 37.33], [6.69, 1.91, 36.06], [2.04, 3.16, 36.06], [1.11, 3.16, 34.79], [0.19, 1.91, 34.79], [6.68, 1.91, 33.55], [2.04, 3.16, 33.53], [1.12, 3.17, 32.21], [0.22, 1.91, 32.26], [6.56, 1.91, 31.27], [2.03, 3.17, 31.0], [6.5, 4.42, 43.44], [5.82, 5.67, 43.66], [4.82, 5.67, 42.46], [3.93, 4.42, 42.45], [2.97, 4.42, 41.12], [5.76, 5.67, 41.14], [4.83, 5.67, 39.88], [3.9, 4.42, 39.88], [6.69, 4.42, 38.6], [5.76, 5.67, 38.6], [4.83, 5.67, 37.33], [3.9, 4.42, 37.33], [2.97, 4.42, 36.06], [5.76, 5.67, 36.06], [4.83, 5.67, 34.79], [3.9, 4.42, 34.79], [2.96, 4.41, 33.53], [5.74, 5.67, 33.52], [4.8, 5.67, 32.17], [3.91, 4.41, 32.18], [2.74, 4.41, 31.18], [5.84, 5.66, 31.0], [2.78, 4.42, 43.44], [2.11, 5.67, 43.66], [1.11, 5.67, 42.46], [0.21, 4.42, 42.45], [6.68, 4.42, 41.12], [2.04, 5.67, 41.14], [1.11, 5.67, 39.88], [0.19, 4.42, 39.88], [2.97, 4.42, 38.6], [2.04, 5.67, 38.6], [1.11, 5.67, 37.33], [0.19, 4.42, 37.33], [6.69, 4.42, 36.06], [2.04, 5.67, 36.06], [1.11, 5.67, 34.79], [0.19, 4.42, 34.79], [6.67, 4.42, 33.54], [2.04, 5.67, 33.53], [1.1, 5.67, 32.21], [0.2, 4.42, 32.24], [6.53, 4.42, 31.22], [2.07, 5.67, 31.0]], "largest_force_eV_per_A": 0.209}, "notes_on_the_results": {"warnings": ["Gd₃NbO₇'s bare levels, and so the dipole, are those of its partly filled plane, and may be far from a real surface's. So may the line-up, where the crystals hardly bond."]}, "run_times": ["structure search with the learned potential PET-MAD and D3 (220 atoms): 1,454 s on 16 vCPUs (AMD EPYC).", "r²SCAN+rVV10 potentials and edges of a bulk crystal in our DFT code (22 atoms): 8 s on 16 vCPUs (AMD EPYC).", "HSE06 band edges of a bulk crystal in our DFT code (22 atoms): 48 s on 60 vCPUs (AMD EPYC).", "r²SCAN+rVV10 potentials and edges of a bulk crystal in our DFT code (2 atoms): 5 s on 16 vCPUs (AMD EPYC).", "HSE06 band edges of a bulk crystal in our DFT code (2 atoms): 6 s on 16 vCPUs (AMD EPYC).", "r²SCAN+rVV10 relaxation of a slab in our DFT code, 3 runs (88 to 220 atoms): 174 to 3,844 s each on 16 vCPUs (Intel Xeon).", "r²SCAN+rVV10 single point of a slab in our DFT code, 2 runs (88 to 220 atoms): 354 to 1,300 s each on 16 vCPUs (Intel Xeon).", "r²SCAN+rVV10 relaxation of a slab in our DFT code (132 atoms): 113 s on 16 vCPUs (Intel Xeon).", "r²SCAN+rVV10 single point of a slab in our DFT code (132 atoms): 57 s on 16 vCPUs (Intel Xeon)."]}